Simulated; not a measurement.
{"formula": "Sc4GeCl6", "space_group": "Pbam", "property": "plasma frequency and Fermi velocity", "method": {"name": "r²SCAN+rVV10", "program": "The DFT code and BoltzTraP2 26.3.1", "known_error": "In our tests on 28 metals, its plasma frequencies missed the measured ones by 13% in the median and were mostly too high, most of all in the magnets Fe and FeSn, at 1.7 and 2.6 times the measured."}, "notes": ["BoltzTraP2 interpolated the bands from 196 irreducible k-points. The sums over the Fermi surface are at 300 K, without spin–orbit coupling. The plasma frequency is Drude's, unscreened. All electrons are taken to have one mean free path λ, which isn't calculated. Correlations that make electrons heavier are left out."], "caution": "Some of these results are doubtful; see the notes after them.", "structure": {"cell": {"a": 11.996, "b": 12.689, "c": 3.692}, "sites": [["Sc", "4g", 0.1232, 0.1632, 0], ["Sc", "4h", 0.1237, 0.9164, 0.5], ["Ge", "2a", 0, 0, 0], ["Cl", "4g", 0.2534, 0.8338, 0], ["Cl", "4h", 0.0055, 0.2544, 0.5], ["Cl", "4h", 0.2474, 0.5879, 0.5]], "relaxed_in": "r²SCAN+rVV10", "starting_structure": "a guess, made by putting other elements into another crystal's structure, and relaxing or resizing it with learned potentials"}, "values": {"plasma_frequency_eV": 1.8, "rms_fermi_velocity_1e5_m_per_s": 2.94, "resistivity_times_mean_free_path_1e-16_ohm_m2": 47.6, "lowest_plasma_frequency_eV": 0.45, "highest_plasma_frequency_eV": 3.05, "resistivity_times_mean_free_path_along_best_axis_1e-16_ohm_m2": 16.9, "resistivity_times_mean_free_path_along_worst_axis_1e-16_ohm_m2": 553}, "ground_state": {"method": "r²SCAN+rVV10", "program": "dft", "energy_above_hull_meV_per_atom": 2, "magnetic_order": "none"}, "notes_on_the_results": {"notes": ["The plasma frequency is 3.05 eV along c, 0.47 along a and 0.45 along b, with a root mean square of 1.80. On their own k-mesh, these sums have 0.37 states per eV and atom at the Fermi level.", "The resistivity times λ is 16.9 × 10⁻¹⁶ Ω m² along c, 474 along a and 553 along b, with a harmonic mean of 47.6.", "Its free electrons move almost only along one direction. Such a metal often opens a gap by a Peierls distortion, which needs a larger cell or less symmetry than the relaxation allows."]}, "run_times": {"this_property": ["r²SCAN+rVV10 single point with band energies, 5 runs (22 atoms, 108 k-points): from 22 s (bands at 36 k-points) to 58 s (bands at 320 k-points) on 16 vCPUs, summing to 3.3 min.", "BoltzTraP2, band interpolation and Boltzmann transport, 3 runs (22 atoms, 6 bands): from 2 s (36 irreducible k-points) to 3 s (196 irreducible k-points) on 4 vCPUs (AMD EPYC), summing to 8 s.", "Together these used 53 vCPU-minutes."]}}